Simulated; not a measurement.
{"series": "Wet etching by HF₂⁻, with 3 further water molecules: SiR with three bridges to the cage Si₄(CH₂)₆", "what_changes": "the group R on the centre", "about": "These values are gathered from the members' own records, and the series may have further members that aren't given here. A pair of members is compared in the methods that have both. The methods disagree on it if two put it in opposite orders, each by more than any stated margin, and it's otherwise too close to tell if one is within that margin. Signs are counted likewise. A percentage is null where the mean size is within the margin. Agreement between methods doesn't show that they're right.", "quantities": [{"quantity": "the free-energy barrier at 25 °C, in kJ/mol, as the largest rise from the separate reactants, their complex or an intermediate", "methods_and_checks": ["Each cluster is a free molecule, whose name gives the bond that breaks after a dash, or as atoms 1 and 2 of its SMILES, and one step's rate isn't a film's etch rate. The functionals' values are def2-TZVPD single points by PySCF 2.15.1, in SMD water unless another continuum is named, on B3LYP-D4's structures, which a learned potential proposed, and with B3LYP-D4's vibrations. Any CCSD(T) is Psi4 1.11's DLPNO, with MP2's correction to the basis limit and ωB97M-V's solvation. The separate reactants are the cluster alone, and the etchant with its waters, each at 1 mol/L but for water, which is pure. Every method's barrier is along the path whose top is the lowest found by ωB97M-V, though it may start from a minimum beside that path, and every method's highest free energy is on that same path, which needn't be the lowest by the other methods. These calculations missed their check against measurements. ωB97M-V's barriers are 13 kJ/mol (17%) off on average for molecules in water, and order 49 of 53 clearly different pairs rightly, but its differences are about as far off as the measured ones are large. Against films' etch rates it's 27 kJ/mol (30%) off for Si, Ge and their compounds, and 44 (54%) too low for metals' oxides. It orders only 24 of 35 clear pairs of films rightly, and wrongly makes nitride faster than silica in dilute HF, and Ge slower than Si in H₂O₂."], "members": [{"member": "SiH–CH₂ at a corner of the cage Si₄(CH₂)₆, whose other corners bear H", "note": "Direct.", "ωB97M-V": 170.9, "PBE0-D3(BJ)": 174.2, "r²SCAN-D4": 162.4, "LC-ωPBE-D3(BJ)": 185.3, "ωB97M-V in C-PCM": 174.1}, {"member": "SiF–CH₂ at a corner of the cage Si₄(CH₂)₆, whose other corners bear H", "note": "Associative.", "ωB97M-V": 168.8, "PBE0-D3(BJ)": 173.3, "r²SCAN-D4": 155.9, "LC-ωPBE-D3(BJ)": 187.4, "ωB97M-V in C-PCM": 169.2}], "agreement": {"margin": 4.0, "all methods": {"on_each_member's_sign": {"agree": 2, "disagree": 0}, "on_each_pair's_order": {"agree": 0, "disagree": 0, "too_close_to_tell": 1}}, "PBE0-D3(BJ) against ωB97M-V": {"on_each_member's_sign": {"agree": 2, "disagree": 0}, "on_each_pair's_order": {"agree": 0, "disagree": 0, "too_close_to_tell": 1}, "mean_difference": 3.9, "mean_absolute_difference_as_percent_of_the_mean_size": 2.3, "mean_absolute_difference_in_changes_between_members_as_percent_of_their_mean_size": null}, "r²SCAN-D4 against ωB97M-V": {"on_each_member's_sign": {"agree": 2, "disagree": 0}, "on_each_pair's_order": {"agree": 0, "disagree": 0, "too_close_to_tell": 1}, "mean_difference": -10.7, "mean_absolute_difference_as_percent_of_the_mean_size": 6.3, "mean_absolute_difference_in_changes_between_members_as_percent_of_their_mean_size": null}, "LC-ωPBE-D3(BJ) against ωB97M-V": {"on_each_member's_sign": {"agree": 2, "disagree": 0}, "on_each_pair's_order": {"agree": 0, "disagree": 0, "too_close_to_tell": 1}, "mean_difference": 16.5, "mean_absolute_difference_as_percent_of_the_mean_size": 9.7, "mean_absolute_difference_in_changes_between_members_as_percent_of_their_mean_size": null}, "ωB97M-V in C-PCM against ωB97M-V": {"on_each_member's_sign": {"agree": 2, "disagree": 0}, "on_each_pair's_order": {"agree": 0, "disagree": 0, "too_close_to_tell": 1}, "mean_difference": 1.8, "mean_absolute_difference_as_percent_of_the_mean_size": 1.1, "mean_absolute_difference_in_changes_between_members_as_percent_of_their_mean_size": null}}}, {"quantity": "the path's highest free energy above the separate reactants at 25 °C, in kJ/mol", "methods_and_checks": ["Each cluster is a free molecule, whose name gives the bond that breaks after a dash, or as atoms 1 and 2 of its SMILES, and one step's rate isn't a film's etch rate. The functionals' values are def2-TZVPD single points by PySCF 2.15.1, in SMD water unless another continuum is named, on B3LYP-D4's structures, which a learned potential proposed, and with B3LYP-D4's vibrations. Any CCSD(T) is Psi4 1.11's DLPNO, with MP2's correction to the basis limit and ωB97M-V's solvation. The separate reactants are the cluster alone, and the etchant with its waters, each at 1 mol/L but for water, which is pure. Every method's barrier is along the path whose top is the lowest found by ωB97M-V, though it may start from a minimum beside that path, and every method's highest free energy is on that same path, which needn't be the lowest by the other methods. These calculations missed their check against measurements. ωB97M-V's barriers are 13 kJ/mol (17%) off on average for molecules in water, and order 49 of 53 clearly different pairs rightly, but its differences are about as far off as the measured ones are large. Against films' etch rates it's 27 kJ/mol (30%) off for Si, Ge and their compounds, and 44 (54%) too low for metals' oxides. It orders only 24 of 35 clear pairs of films rightly, and wrongly makes nitride faster than silica in dilute HF, and Ge slower than Si in H₂O₂."], "members": [{"member": "SiH–CH₂ at a corner of the cage Si₄(CH₂)₆, whose other corners bear H", "ωB97M-V": 170.9, "PBE0-D3(BJ)": 174.2, "r²SCAN-D4": 162.4, "LC-ωPBE-D3(BJ)": 185.3, "ωB97M-V in C-PCM": 174.1}, {"member": "SiF–CH₂ at a corner of the cage Si₄(CH₂)₆, whose other corners bear H", "ωB97M-V": 168.8, "PBE0-D3(BJ)": 173.3, "r²SCAN-D4": 155.9, "LC-ωPBE-D3(BJ)": 187.4, "ωB97M-V in C-PCM": 169.2}], "agreement": {"margin": 4.0, "all methods": {"on_each_member's_sign": {"agree": 2, "disagree": 0}, "on_each_pair's_order": {"agree": 0, "disagree": 0, "too_close_to_tell": 1}}, "PBE0-D3(BJ) against ωB97M-V": {"on_each_member's_sign": {"agree": 2, "disagree": 0}, "on_each_pair's_order": {"agree": 0, "disagree": 0, "too_close_to_tell": 1}, "mean_difference": 3.9, "mean_absolute_difference_as_percent_of_the_mean_size": 2.3, "mean_absolute_difference_in_changes_between_members_as_percent_of_their_mean_size": null}, "r²SCAN-D4 against ωB97M-V": {"on_each_member's_sign": {"agree": 2, "disagree": 0}, "on_each_pair's_order": {"agree": 0, "disagree": 0, "too_close_to_tell": 1}, "mean_difference": -10.7, "mean_absolute_difference_as_percent_of_the_mean_size": 6.3, "mean_absolute_difference_in_changes_between_members_as_percent_of_their_mean_size": null}, "LC-ωPBE-D3(BJ) against ωB97M-V": {"on_each_member's_sign": {"agree": 2, "disagree": 0}, "on_each_pair's_order": {"agree": 0, "disagree": 0, "too_close_to_tell": 1}, "mean_difference": 16.5, "mean_absolute_difference_as_percent_of_the_mean_size": 9.7, "mean_absolute_difference_in_changes_between_members_as_percent_of_their_mean_size": null}, "ωB97M-V in C-PCM against ωB97M-V": {"on_each_member's_sign": {"agree": 2, "disagree": 0}, "on_each_pair's_order": {"agree": 0, "disagree": 0, "too_close_to_tell": 1}, "mean_difference": 1.8, "mean_absolute_difference_as_percent_of_the_mean_size": 1.1, "mean_absolute_difference_in_changes_between_members_as_percent_of_their_mean_size": null}}}]}